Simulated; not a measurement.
{"series": "Diffusion of Ag in place of Rh, with one Rh vacancy, along grain boundaries of RhAl (CsCl type)", "what_changes": "the boundary", "about": "These values are gathered from the members' own records, and the series may have further members that aren't given here. A pair of members is compared in the methods that have both. The methods disagree on it if two put it in opposite orders, each by more than any stated margin, and it's otherwise too close to tell if one is within that margin. Signs are counted likewise. A percentage is null where the mean size is within the margin. Agreement between methods doesn't show that they're right.", "quantities": [{"quantity": "migration barrier in the easiest direction, in eV", "methods_and_checks": ["r²SCAN forms and saddles in the DFT code, from a learned potential's search, with the other methods as single points on those structures, scaled to their own lattices. They're at 0 K, with one defect in a small periodic cell. Each migration barrier counts from the lowest state in its own cell, so a boundary that binds the mover can have a higher one than the crystal and still carry more. A migration barrier leaves out the cost of forming the defect. Antisites weren't sought beside a guest, while one of the host's own defects stands for any small group that was found with that atom less or more. Too few measurements could be compared to pass or fail our migration barriers in conducting compounds. The mean error of r²SCAN was 1.56 eV for 3 loosely measured activation energies of guests in films of TiN (205% of their size, with all of ours too high). Such measurements disagree widely, and a film may have open gaps between its grains."], "members": [{"member": "Σ3 (112)[1-10] symmetric tilt boundary", "note": "For Ag in place of Rh, with one Rh vacancy, at the boundary: its route along [1-10] passes a form with an atom on another element's site, and such routes weren't sought systematically.", "r²SCAN": 3.12, "PBEsol": 3.03, "RPBE": 2.74}, {"member": "Σ5 (310)[001] symmetric tilt boundary", "r²SCAN": 2.11, "PBEsol": 2.1, "RPBE": 1.93}, {"member": "Σ3 (111)[1-10] symmetric tilt boundary", "note": "For Ag in place of Rh, with one Rh vacancy, at the boundary: its route along [1-10] passes a form with an atom on another element's site, and such routes weren't sought systematically.", "r²SCAN": 2.41, "PBEsol": 2.32, "RPBE": 2.11}], "agreement": {"margin": 0.05, "all methods": {"on_each_member's_sign": {"agree": 3, "disagree": 0}, "on_each_pair's_order": {"agree": 3, "disagree": 0}}, "PBEsol against r²SCAN": {"on_each_member's_sign": {"agree": 3, "disagree": 0}, "on_each_pair's_order": {"agree": 3, "disagree": 0}, "mean_difference": -0.0633, "mean_absolute_difference_as_percent_of_the_mean_size": 2.5, "mean_absolute_difference_in_changes_between_members_as_percent_of_their_mean_size": 7.9}, "RPBE against r²SCAN": {"on_each_member's_sign": {"agree": 3, "disagree": 0}, "on_each_pair's_order": {"agree": 3, "disagree": 0}, "mean_difference": -0.287, "mean_absolute_difference_as_percent_of_the_mean_size": 11.3, "mean_absolute_difference_in_changes_between_members_as_percent_of_their_mean_size": 19.8}}}, {"quantity": "segregation energy of the lowest state, in eV (negative where it's bound)", "methods_and_checks": ["r²SCAN forms and saddles in the DFT code, from a learned potential's search, with the other methods as single points on those structures, scaled to their own lattices. They're at 0 K, with one defect in a small periodic cell. Each migration barrier counts from the lowest state in its own cell, so a boundary that binds the mover can have a higher one than the crystal and still carry more. A migration barrier leaves out the cost of forming the defect. Antisites weren't sought beside a guest, while one of the host's own defects stands for any small group that was found with that atom less or more. Too few measurements could be compared to pass or fail our migration barriers in conducting compounds. The mean error of r²SCAN was 1.56 eV for 3 loosely measured activation energies of guests in films of TiN (205% of their size, with all of ours too high). Such measurements disagree widely, and a film may have open gaps between its grains. "], "members": [{"member": "Σ3 (112)[1-10] symmetric tilt boundary", "note": "For Ag in place of Rh, with one Rh vacancy, at the boundary: its route along [1-10] passes a form with an atom on another element's site, and such routes weren't sought systematically.", "r²SCAN": -1.17, "PBEsol": -1.07, "RPBE": -1.04}, {"member": "Σ5 (310)[001] symmetric tilt boundary", "r²SCAN": -1.89, "PBEsol": -1.84, "RPBE": -1.83}, {"member": "Σ3 (111)[1-10] symmetric tilt boundary", "note": "For Ag in place of Rh, with one Rh vacancy, at the boundary: its route along [1-10] passes a form with an atom on another element's site, and such routes weren't sought systematically.", "r²SCAN": -1.55, "PBEsol": -1.51, "RPBE": -1.47}], "agreement": {"margin": 0.05, "all methods": {"on_each_member's_sign": {"agree": 3, "disagree": 0}, "on_each_pair's_order": {"agree": 3, "disagree": 0}}, "PBEsol against r²SCAN": {"on_each_member's_sign": {"agree": 3, "disagree": 0}, "on_each_pair's_order": {"agree": 3, "disagree": 0}, "mean_difference": 0.0633, "mean_absolute_difference_as_percent_of_the_mean_size": 4.1, "mean_absolute_difference_in_changes_between_members_as_percent_of_their_mean_size": 8.3}, "RPBE against r²SCAN": {"on_each_member's_sign": {"agree": 3, "disagree": 0}, "on_each_pair's_order": {"agree": 3, "disagree": 0}, "mean_difference": 0.09, "mean_absolute_difference_as_percent_of_the_mean_size": 5.9, "mean_absolute_difference_in_changes_between_members_as_percent_of_their_mean_size": 9.7}}}, {"quantity": "migration barrier in the easiest direction less the perfect crystal's, in eV", "methods_and_checks": ["r²SCAN forms and saddles in the DFT code, from a learned potential's search, with the other methods as single points on those structures, scaled to their own lattices. They're at 0 K, with one defect in a small periodic cell. Each migration barrier counts from the lowest state in its own cell, so a boundary that binds the mover can have a higher one than the crystal and still carry more. A migration barrier leaves out the cost of forming the defect. Antisites weren't sought beside a guest, while one of the host's own defects stands for any small group that was found with that atom less or more. Too few measurements could be compared to pass or fail our migration barriers in conducting compounds. The mean error of r²SCAN was 1.56 eV for 3 loosely measured activation energies of guests in films of TiN (205% of their size, with all of ours too high). Such measurements disagree widely, and a film may have open gaps between its grains."], "members": [{"member": "Σ3 (112)[1-10] symmetric tilt boundary", "note": "For Ag in place of Rh, with one Rh vacancy, at the boundary: its route along [1-10] passes a form with an atom on another element's site, and such routes weren't sought systematically.", "r²SCAN": -0.4, "PBEsol": -0.43, "RPBE": -0.34}, {"member": "Σ5 (310)[001] symmetric tilt boundary", "r²SCAN": -1.42, "PBEsol": -1.37, "RPBE": -1.15}, {"member": "Σ3 (111)[1-10] symmetric tilt boundary", "note": "For Ag in place of Rh, with one Rh vacancy, at the boundary: its route along [1-10] passes a form with an atom on another element's site, and such routes weren't sought systematically.", "r²SCAN": -1.11, "PBEsol": -1.15, "RPBE": -0.97}], "agreement": {"margin": 0.05, "all methods": {"on_each_member's_sign": {"agree": 3, "disagree": 0}, "on_each_pair's_order": {"agree": 3, "disagree": 0}}, "PBEsol against r²SCAN": {"on_each_member's_sign": {"agree": 3, "disagree": 0}, "on_each_pair's_order": {"agree": 3, "disagree": 0}, "mean_difference": -0.00667, "mean_absolute_difference_as_percent_of_the_mean_size": 4.1, "mean_absolute_difference_in_changes_between_members_as_percent_of_their_mean_size": 8.8}, "RPBE against r²SCAN": {"on_each_member's_sign": {"agree": 3, "disagree": 0}, "on_each_pair's_order": {"agree": 3, "disagree": 0}, "mean_difference": 0.157, "mean_absolute_difference_as_percent_of_the_mean_size": 16.0, "mean_absolute_difference_in_changes_between_members_as_percent_of_their_mean_size": 20.6}}}, {"quantity": "activation energy of that mover's dilute flux in the easiest direction less the perfect crystal's, in eV (with the segregation energy counted)", "methods_and_checks": ["r²SCAN forms and saddles in the DFT code, from a learned potential's search, with the other methods as single points on those structures, scaled to their own lattices. They're at 0 K, with one defect in a small periodic cell. Each migration barrier counts from the lowest state in its own cell, so a boundary that binds the mover can have a higher one than the crystal and still carry more. A migration barrier leaves out the cost of forming the defect. Antisites weren't sought beside a guest, while one of the host's own defects stands for any small group that was found with that atom less or more. Too few measurements could be compared to pass or fail our migration barriers in conducting compounds. The mean error of r²SCAN was 1.56 eV for 3 loosely measured activation energies of guests in films of TiN (205% of their size, with all of ours too high). Such measurements disagree widely, and a film may have open gaps between its grains. "], "members": [{"member": "Σ3 (112)[1-10] symmetric tilt boundary", "note": "For Ag in place of Rh, with one Rh vacancy, at the boundary: its route along [1-10] passes a form with an atom on another element's site, and such routes weren't sought systematically.", "r²SCAN": -1.57, "PBEsol": -1.51, "RPBE": -1.39}, {"member": "Σ5 (310)[001] symmetric tilt boundary", "r²SCAN": -3.31, "PBEsol": -3.2, "RPBE": -2.98}, {"member": "Σ3 (111)[1-10] symmetric tilt boundary", "note": "For Ag in place of Rh, with one Rh vacancy, at the boundary: its route along [1-10] passes a form with an atom on another element's site, and such routes weren't sought systematically.", "r²SCAN": -2.66, "PBEsol": -2.66, "RPBE": -2.43}], "agreement": {"margin": 0.05, "all methods": {"on_each_member's_sign": {"agree": 3, "disagree": 0}, "on_each_pair's_order": {"agree": 3, "disagree": 0}}, "PBEsol against r²SCAN": {"on_each_member's_sign": {"agree": 3, "disagree": 0}, "on_each_pair's_order": {"agree": 3, "disagree": 0}, "mean_difference": 0.0567, "mean_absolute_difference_as_percent_of_the_mean_size": 2.3, "mean_absolute_difference_in_changes_between_members_as_percent_of_their_mean_size": 6.3}, "RPBE against r²SCAN": {"on_each_member's_sign": {"agree": 3, "disagree": 0}, "on_each_pair's_order": {"agree": 3, "disagree": 0}, "mean_difference": 0.247, "mean_absolute_difference_as_percent_of_the_mean_size": 9.8, "mean_absolute_difference_in_changes_between_members_as_percent_of_their_mean_size": 8.6}}}]}